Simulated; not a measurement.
{"material": "amorphous Si₆₂Sr₂₆Al₁₂ oxide", "family": "silicate, aluminate and oxynitride glasses", "design": {"Al": 12, "Mg": 0, "Sr": 26, "La": 0, "Y": 0, "Sc": 0, "Ta": 0, "Ti": 0, "nitrogen": 0}, "nominal_atomic_percent": {"Si": 23.13, "Sr": 9.7, "Al": 4.48, "O": 62.69}, "method": "One small cell of this glass, which a learned potential quenched from the melt. r²SCAN in the DFT code relaxed the atoms without spin, in a cell whose volume the potential had set, and HSE06 was run on the result. A gap lies between a cell's highest filled and lowest empty levels at Γ, so tail and defect states count. The formation energy is from the elements' crystals and O₂ and N₂ molecules, with no correction. The quench is many orders of magnitude faster than any real melt's, and the glass has no hydrogen or pores, so a deposited film may be denser or lighter. This composition may crystallise or unmix when it is really melted.", "check_against_measurements": "None of these values has been checked against measurements.", "atoms_in_the_cell": {"Al": 4, "O": 50, "Si": 18, "Sr": 8}, "shows_crystalline_order": false, "formation_energy_ev_per_atom": -3.099, "r2scan_gap_ev": 4.703, "hse06_gap_ev": 5.766, "relaxation": {"converged": true, "steps": 7, "energy_change_ev": -0.082, "largest_force_left_ev_per_angstrom": 0.032}, "structure_from_the_learned_potential": {"cubic_cell_side_angstrom": 10.575, "positions_angstrom": {"Al": [[4.394, 7.185, 9.473], [5.277, 10.229, 4.527], [2.849, 1.977, 7.08], [8.792, 8.297, 8.533]], "O": [[9.476, 10.371, 2.629], [3.991, 10.097, 1.577], [4.91, 8.871, 9.565], [7.168, 2.306, 7.374], [1.373, 7.431, 0.446], [2.179, 2.554, 5.555], [8.936, 4.243, 7.156], [5.77, 0.707, 5.814], [1.942, 8.953, 8.875], [4.782, 1.942, 0.992], [5.628, 0.563, 8.574], [7.605, 9.446, 9.052], [1.555, 3.164, 3.075], [5.852, 6.245, 9.524], [9.303, 8.287, 6.843], [3.563, 6.712, 8.045], [4.397, 6.697, 5.51], [8.224, 6.638, 8.6], [10.225, 4.515, 1.612], [2.105, 5.414, 2.108], [1.629, 3.522, 0.308], [2.074, 5.759, 5.941], [10.007, 2.59, 9.537], [3.182, 7.736, 2.485], [8.247, 4.757, 3.187], [10.173, 2.974, 4.941], [1.833, 2.388, 8.47], [5.556, 4.644, 3.17], [8.876, 0.187, 5.873], [10.525, 8.964, 4.618], [8.531, 2.401, 1.867], [6.296, 7.469, 7.125], [0.854, 0.806, 4.154], [4.491, 2.515, 7.233], [0.511, 6.658, 8.567], [1.497, 9.586, 2.499], [2.987, 0.224, 7.334], [6.43, 4.868, 7.462], [2.422, 8.348, 6.34], [10.019, 8.704, 9.721], [6.951, 6.26, 4.865], [3.748, 6.385, 0.315], [6.045, 8.714, 4.784], [3.619, 9.898, 4.132], [7.038, 3.679, 5.203], [1.099, 0.915, 0.029], [5.946, 0.488, 3.084], [0.538, 10.136, 6.948], [6.367, 10.487, 0.478], [7.816, 4.602, 0.555]], "Si": [[5.916, 7.335, 5.538], [2.58, 6.787, 1.321], [5.734, 1.483, 7.209], [0.974, 2.374, 4.436], [2.007, 9.541, 7.32], [6.878, 4.856, 4.035], [8.632, 3.986, 1.781], [1.194, 4.091, 1.774], [6.157, 9.901, 9.514], [6.707, 6.29, 8.185], [3.077, 6.848, 6.537], [0.837, 7.884, 9.537], [3.076, 9.354, 2.741], [9.869, 9.54, 6.007], [5.313, 0.57, 1.601], [0.987, 2.332, 9.889], [0.245, 10.064, 3.404], [7.44, 3.82, 6.799]], "Sr": [[9.653, 4.977, 9.605], [5.42, 4.35, 0.666], [10.305, 6.053, 6.204], [3.454, 4.519, 4.406], [8.073, 1.456, 4.026], [9.186, 0.445, 0.39], [3.286, 0.338, 9.917], [9.916, 1.95, 7.175]]}}, "structure_relaxed_by_dft": {"cubic_cell_side_angstrom": 10.575, "positions_angstrom": {"Al": [[4.403, 7.199, 9.453], [5.284, 10.227, 4.53], [2.832, 1.994, 7.086], [8.788, 8.287, 8.516]], "O": [[9.502, 10.369, 2.659], [3.984, 10.086, 1.579], [4.898, 8.886, 9.561], [7.146, 2.314, 7.367], [1.358, 7.432, 0.438], [2.206, 2.577, 5.54], [8.93, 4.227, 7.139], [5.718, 0.706, 5.835], [1.948, 8.951, 8.891], [4.792, 1.936, 0.971], [5.652, 0.562, 8.594], [7.602, 9.434, 9.044], [1.555, 3.165, 3.06], [5.875, 6.285, 9.535], [9.3, 8.283, 6.831], [3.58, 6.712, 8.026], [4.388, 6.74, 5.487], [8.237, 6.623, 8.572], [10.225, 4.534, 1.619], [2.114, 5.404, 2.078], [1.601, 3.51, 0.303], [2.078, 5.766, 5.927], [9.986, 2.577, 9.546], [3.178, 7.717, 2.473], [8.233, 4.728, 3.199], [10.197, 2.973, 4.939], [1.792, 2.399, 8.461], [5.543, 4.631, 3.168], [8.887, 0.197, 5.872], [10.55, 8.977, 4.641], [8.62, 2.393, 1.885], [6.288, 7.466, 7.12], [0.886, 0.804, 4.169], [4.475, 2.507, 7.313], [0.537, 6.63, 8.562], [1.502, 9.579, 2.489], [2.968, 0.24, 7.352], [6.428, 4.87, 7.488], [2.4, 8.351, 6.358], [10.024, 8.707, 9.695], [6.925, 6.253, 4.865], [3.74, 6.391, 0.288], [6.089, 8.727, 4.787], [3.631, 9.844, 4.14], [7.014, 3.684, 5.205], [1.108, 0.914, 0.028], [5.932, 0.501, 3.083], [0.522, 10.144, 6.977], [6.371, 10.472, 0.492], [7.813, 4.574, 0.577]], "Si": [[5.92, 7.352, 5.532], [2.572, 6.786, 1.296], [5.719, 1.476, 7.233], [0.995, 2.379, 4.434], [1.992, 9.548, 7.341], [6.862, 4.856, 4.033], [8.649, 3.976, 1.799], [1.185, 4.086, 1.762], [6.163, 9.893, 9.532], [6.708, 6.303, 8.182], [3.077, 6.864, 6.524], [0.833, 7.874, 9.514], [3.081, 9.334, 2.742], [9.868, 9.55, 6.013], [5.305, 0.565, 1.597], [0.96, 2.32, 9.884], [0.269, 10.065, 3.421], [7.425, 3.822, 6.789]], "Sr": [[9.624, 4.961, 9.609], [5.434, 4.347, 0.659], [10.299, 6.066, 6.188], [3.432, 4.573, 4.352], [8.105, 1.452, 4.003], [9.225, 0.413, 0.424], [3.285, 0.374, 9.928], [9.904, 1.952, 7.174]]}}, "run_times": ["a learned potential's quench at 7 K/ps in LAMMPS, 4 melts to a run, 4 runs (402 atoms): 2,720 to 2,979 s each on 4 vCPUs (AMD EPYC, Intel Xeon).", "a learned potential's quench of 6 small cells in LAMMPS (80 atoms): 176 s on 4 vCPUs (AMD EPYC).", "r²SCAN relaxation, 6 runs (78 to 83 atoms): 23 to 90 s each on 16 vCPUs (AMD EPYC, Intel Xeon).", "r²SCAN single point, 6 runs (78 to 83 atoms): 5 to 23 s each on 16 vCPUs (AMD EPYC, Intel Xeon).", "HSE06 single point, 6 runs (78 to 83 atoms): 12 to 50 s each on 16 vCPUs (AMD EPYC, Intel Xeon)."]}